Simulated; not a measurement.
{"material": "P6₃/mmc Ti(10-11) on Amm2 BaTiO₃(100)", "family": "metals on semiconductors and insulators", "design": {"substrate": "BaTiO3 Amm2", "film": "Ti", "fit": 1}, "method": "One abrupt interface between two stoichiometric slabs in vacuum, at 0 K, with the film strained to the substrate. Indices are on the axes of each space group's standard setting. Each crystal was relaxed beforehand in r²SCAN+rVV10 in VASP. The learned potential PET-MAD ranked its faces and endings, and with D3 chose the arrangement, and but for magnetic metals and some other magnets set the film's thinning and inner displacements and each slab's far face, which DFT holds as they are. r²SCAN+rVV10 in our DFT code (PAW, 480 eV, dipole correction) relaxed up to 6 Å on each side of the interface, and the same atoms of each slab alone, for up to three pairs of endings. The values are those of the pair with the highest work of separation less the cost of its two cuts, which is the potential's less what the bare slabs gain in DFT. Band edges are those of the unstrained bulk crystals in HSE06, plus any spin–orbit shift from r²SCAN in VASP, lined up by the atoms' potentials in each slab's middle, and followed to the interface along any field there.", "check_against_measurements": {"summary": "The barriers were compared with published measurements on 249 pairs, whatever face was measured and with a pair's two barriers related by its measured gap, and were 0.45 eV off for electrons and 0.53 for holes (root mean square), with the largest misses on wide gaps. Their differences between two substrates under one metal beat predicting none, though for electrons only narrowly without the gaps of over 5 eV, but those between two metals on one substrate didn't: they were 0.44 eV off against 0.38, though 70% of those measured at 0.2 eV or more had the right sign. The works were compared with those of 62 pairs, mostly from liquid drops on ceramics or glass and then raised by 28% (the median by which the solid metals' calculated surface energies exceed their liquids' measured surface tensions), and were 0.76 J/m² too high on average, most of all on nitrides, SiC and diamond, and their differences were worse than predicting none (1.04 against 0.54 J/m²). The dipole is unchecked. Where two metals' barriers were calculated to differ by 0.65 eV or more, the measured difference was typically a third of that, so a ranking of metals is the calculation's, and may not hold in real contacts. The 25 electron barriers that were calculated at 0.6 eV or less, with 1.5 eV or more for holes, were 0.5 eV too low on average. About a fifth of the library was added after this comparison: most of its magnets, ordered alloys and semimetals, every crystal of over 24 atoms, and those with Pr, Nd or a noble gas. Eleven electron barriers with those metals, seven of them Cr's, were then 0.77 eV off, or 0.43 without Cr on BN, which was 2.2 eV too low. Three more were stopped unfinished.", "properties": {"electron barrier": {"bar": "missed, with an error in a change of substrate of 0.63 eV, against a bar of 0.40 and 1.31 for predicting no change", "least_change_taken_as_resolved": "0.65 eV"}, "hole barrier": {"bar": "missed, with an error in a change of substrate of 0.80 eV, against a bar of 0.40 and 1.71 for predicting no change", "least_change_taken_as_resolved": "0.8 eV"}}, "failed": {"a barrier's change between two metals on one substrate": "an error of 0.44 eV, against a bar of 0.40 and 0.38 for predicting no change", "work of separation": "an error in a change of 1.04 J/m², against a bar of 0.45 and 0.54 for predicting no change"}}, "known_limit": "Against measurements of liquid metals on crystals with a gap, this method's works of separation did worse than predicting no change. They are those of ideal, clean faces, and can be many times the measured ones, above all on diamond, SiC and nitrides.", "warnings": ["Nothing tests how far the two crystals would react in time, or whether this interface could be grown. Other faces, endings or oxygen contents can give very different values."], "caution": "Some of these results are doubtful; see the notes after them.", "substrate": {"formula": "BaTiO3", "space_group": "Amm2", "lattice_lengths_A": [3.972, 5.668, 5.683], "face": "(100)", "cells_in_the_ending": 1, "outer_planes_before_relaxing": "TiO₂, BaO at 2.0 Å", "on_the_relaxed_bare_face": "each element's outermost atom lies at a depth of 0.0 Å for O, 0.1 Å for Ti and 1.9 Å for Ba", "hse06_gap_eV": 3.52, "r2scan_rvv10_gap_without_spin_orbit_coupling_eV": 2.44, "spin_orbit_coupling_included": true, "bare_ionisation_energy_eV": 7.51, "bare_electron_affinity_eV": 4.0}, "film": {"formula": "Ti", "space_group": "P6_3/mmc", "lattice_lengths_A": [2.93, 2.93, 4.638], "face": "(10-11)", "cells_in_the_ending": 1, "outer_planes_before_relaxing": "Ti, Ti at 0.4 Å, Ti at 2.2 Å, Ti at 2.6 Å", "note": "The lattice lengths are the unstrained crystal's, and the bare levels the strained film's.", "bare_work_function_eV": 3.91}, "fit": "3 cells of Ti(10-11) on 3 of BaTiO₃(100), with [2-1-1-3] along [010], in 48.3 Å² and 111 atoms; the film is strained by +4.8% and −0.8% in the plane and −2.3% along its normal", "values": {"electron_barrier_eV": 0.18, "hole_barrier_eV": 3.34, "work_of_separation_J_per_m2": 3.34, "shortest_distance_across_A": 1.99, "interface_dipole_eV": -0.27}, "standard_errors": {"electron_barrier_eV": 0.2, "hole_barrier_eV": 0.2, "interface_dipole_eV": 0.2}, "definitions": {"electron_barrier_eV": "The substrate's conduction edge less the Fermi level.", "hole_barrier_eV": "The Fermi level less the substrate's valence edge.", "work_of_separation_J_per_m2": "The energy to part the interface into two relaxed slabs, with the film still strained.", "shortest_distance_across_A": "The shortest distance between an atom of the substrate and one of the film.", "interface_dipole_eV": "How far joining raises the film's levels against the substrate's, from where a common vacuum level puts them.", "standard_errors": "Rough allowances for tied endings, a field in a slab, charge in r²SCAN's bands or a semimetal's gap on the k-mesh. They aren't statistical, and leave out the method's own error."}, "search": ["the learned potential PET-MAD, with D3's dispersion, relaxed 32 placings of 2 pairs of endings, and has a work of separation of 3.68 J/m² for this one", "BaTiO₃ ends, before relaxing and in one cell of its face, in TiO₂, BaO at 2.0 Å", "Ti ends, before relaxing and in one cell of its face, in Ti, Ti at 0.4 Å, Ti at 2.2 Å, Ti at 2.6 Å"], "other_endings": [], "bonding": "shortest distance across 1.99 Å (Ti–O, the film's atom first); contacts within 1.17 times their covalent radii and 0.7 Å of both atoms' shortest: Ti–O 20.7 per nm² at 1.99–2.31 Å, Ti–Ti 4.1 per nm² at 2.59–2.75 Å", "structure": {"cell_A": [[-4.003, 4.013, 0.0], [-4.035, -8.027, 0.0], [0.0, 0.0, 44.8]], "symbols": "Ba O Ti O O Ba O Ti O O Ba O Ti O O Ba O Ti O O Ba O Ti O O Ba O Ti O O Ba O Ti O O Ba O Ti O O Ba O Ti O O Ba O Ti O O Ba O Ti O O Ba O Ti O O Ba O Ti O O Ba O Ti O O Ba O Ti O O Ti Ti Ti Ti Ti Ti Ti Ti Ti Ti Ti Ti Ti Ti Ti Ti Ti Ti Ti Ti Ti Ti Ti Ti Ti Ti Ti Ti Ti Ti Ti Ti Ti Ti Ti Ti", "substrate_atoms": 75, "positions_from_the_learned_potential_A": [[-4.02, -4.02, 7.08], [-1.96, -1.95, 7.03], [-2.04, -2.04, 8.93], [-5.98, 0.07, 8.94], [-3.95, -1.97, 8.94], [-4.02, -4.01, 10.98], [-1.96, -1.95, 10.97], [-2.05, -2.05, 12.94], [-5.97, 0.08, 12.94], [-3.94, -1.96, 12.94], [-4.02, -4.01, 14.92], [-1.96, -1.95, 14.92], [-2.05, -2.05, 16.91], [-5.97, 0.08, 16.91], [-3.94, -1.96, 16.91], [-4.02, -4.01, 18.9], [-1.96, -1.95, 18.9], [-2.02, -2.0, 20.8], [-5.97, 0.08, 20.92], [-3.93, -1.96, 20.9], [-3.99, -4.0, 22.78], [-1.95, -1.91, 22.93], [-2.13, -2.06, 24.81], [-5.98, 0.04, 24.79], [-3.96, -1.84, 25.19], [-4.01, -0.0, 7.08], [-5.98, -5.96, 7.03], [-2.03, 1.97, 8.93], [-1.97, 0.07, 8.94], [-3.94, 2.05, 8.94], [-4.01, 0.0, 10.98], [-5.98, -5.96, 10.97], [-2.04, 1.97, 12.94], [-1.96, 0.08, 12.94], [-3.93, 2.06, 12.94], [-4.01, 0.01, 14.92], [-5.98, -5.97, 14.92], [-2.04, 1.97, 16.91], [-1.96, 0.08, 16.91], [-3.93, 2.06, 16.91], [-4.01, 0.01, 18.9], [-5.98, -5.97, 18.9], [-2.03, 2.01, 20.83], [-1.96, 0.06, 20.89], [-3.94, 2.05, 20.9], [-4.0, 0.05, 22.81], [-2.0, 2.0, 22.92], [-5.94, -5.76, 24.83], [-1.23, -0.53, 25.42], [-3.5, 1.23, 25.46], [-8.03, -4.02, 7.08], [-5.97, -1.95, 7.03], [-6.05, -2.04, 8.93], [-5.99, -3.95, 8.94], [-3.96, -5.98, 8.94], [-8.03, -4.01, 10.98], [-5.97, -1.95, 10.97], [-6.07, -2.05, 12.94], [-5.98, -3.93, 12.94], [-3.95, -5.97, 12.94], [-8.03, -4.01, 14.92], [-5.97, -1.95, 14.92], [-6.07, -2.05, 16.91], [-5.98, -3.93, 16.91], [-3.95, -5.97, 16.91], [-8.03, -4.01, 18.9], [-5.97, -1.95, 18.9], [-6.03, -2.02, 20.86], [-5.99, -3.97, 20.9], [-3.96, -5.98, 20.92], [-4.03, -7.95, 22.85], [-5.93, -2.0, 22.85], [-6.01, -1.97, 24.84], [-6.1, -3.91, 24.96], [-3.98, -5.86, 24.89], [-5.53, -4.68, 37.77], [-1.66, 0.52, 37.35], [-7.41, -4.33, 35.77], [-4.94, -5.8, 35.32], [-1.38, 0.12, 33.57], [-2.89, 2.64, 33.16], [-4.71, -6.16, 31.39], [-0.88, -1.0, 31.0], [-2.52, 2.2, 29.2], [-4.18, -7.44, 28.89], [-4.3, 2.5, 26.95], [-2.07, 0.64, 26.81], [-4.17, 2.01, 37.77], [-4.34, -0.82, 37.35], [-2.05, -1.66, 35.77], [-3.59, 0.88, 35.32], [-4.06, -1.21, 33.57], [-1.56, -2.71, 33.16], [-3.35, 0.53, 31.39], [-3.54, -2.29, 30.99], [-5.33, 0.99, 29.13], [-3.0, -0.62, 28.82], [-3.5, -2.71, 27.13], [-4.83, -0.16, 26.46], [-2.85, -3.34, 37.77], [-7.02, -2.15, 37.35], [-4.73, -2.99, 35.77], [-2.26, -4.47, 35.32], [-6.74, -2.55, 33.57], [-4.24, -4.05, 33.16], [-6.03, -0.81, 31.39], [-6.25, -3.66, 31.03], [-4.15, -4.31, 29.31], [-5.71, -1.78, 28.71], [-6.07, -3.93, 27.08], [-3.95, -5.64, 26.87]], "relaxed_positions_A": [[-4.02, -4.02, 7.08], [-1.96, -1.95, 7.03], [-2.04, -2.04, 8.93], [-5.98, 0.07, 8.94], [-3.95, -1.97, 8.94], [-4.02, -4.01, 10.98], [-1.96, -1.95, 10.97], [-2.05, -2.05, 12.94], [-5.97, 0.08, 12.94], [-3.94, -1.96, 12.94], [-4.02, -4.01, 14.92], [-1.96, -1.95, 14.92], [-2.05, -2.05, 16.91], [-5.97, 0.08, 16.91], [-3.94, -1.96, 16.91], [-4.02, -4.01, 18.9], [-1.96, -1.95, 18.9], [-1.99, -1.98, 20.82], [-5.98, 0.07, 20.92], [-3.96, -1.97, 20.9], [-3.97, -3.99, 22.8], [-1.97, -1.92, 22.96], [-2.11, -2.04, 24.84], [-5.97, 0.05, 24.91], [-3.97, -1.86, 25.14], [-4.01, -0.0, 7.08], [-5.98, -5.96, 7.03], [-2.03, 1.97, 8.93], [-1.97, 0.07, 8.94], [-3.94, 2.05, 8.94], [-4.01, 0.0, 10.98], [-5.98, -5.96, 10.97], [-2.04, 1.97, 12.94], [-1.96, 0.08, 12.94], [-3.93, 2.06, 12.94], [-4.01, 0.01, 14.92], [-5.98, -5.97, 14.92], [-2.04, 1.97, 16.91], [-1.96, 0.08, 16.91], [-3.93, 2.06, 16.91], [-4.01, 0.01, 18.9], [-5.98, -5.97, 18.9], [-1.99, 2.02, 20.84], [-1.98, 0.04, 20.9], [-3.97, 2.05, 20.91], [-4.01, 0.04, 22.8], [-2.02, 1.99, 22.93], [-5.94, -5.79, 24.83], [-1.19, -0.5, 25.42], [-3.52, 1.24, 25.48], [-8.03, -4.02, 7.08], [-5.97, -1.95, 7.03], [-6.05, -2.04, 8.93], [-5.99, -3.95, 8.94], [-3.96, -5.98, 8.94], [-8.03, -4.01, 10.98], [-5.97, -1.95, 10.97], [-6.07, -2.05, 12.94], [-5.98, -3.93, 12.94], [-3.95, -5.97, 12.94], [-8.03, -4.01, 14.92], [-5.97, -1.95, 14.92], [-6.07, -2.05, 16.91], [-5.98, -3.93, 16.91], [-3.95, -5.97, 16.91], [-8.03, -4.01, 18.9], [-5.97, -1.95, 18.9], [-5.99, -2.0, 20.87], [-6.0, -3.98, 20.91], [-4.0, -5.98, 20.93], [-4.01, -7.95, 22.83], [-5.96, -2.0, 22.88], [-5.99, -1.97, 24.85], [-6.11, -3.92, 25.0], [-3.99, -5.84, 24.89], [-5.52, -4.67, 37.82], [-1.65, 0.53, 37.4], [-7.4, -4.32, 35.83], [-4.94, -5.8, 35.37], [-1.37, 0.13, 33.62], [-2.88, 2.65, 33.21], [-4.7, -6.15, 31.44], [-0.84, -0.97, 31.05], [-2.5, 2.21, 29.27], [-4.16, -7.43, 28.95], [-4.29, 2.55, 26.96], [-2.06, 0.66, 26.87], [-4.16, 2.02, 37.82], [-4.33, -0.8, 37.4], [-2.04, -1.65, 35.83], [-3.58, 0.89, 35.37], [-4.05, -1.2, 33.62], [-1.56, -2.7, 33.21], [-3.34, 0.54, 31.44], [-3.5, -2.31, 31.01], [-5.29, 1.03, 29.13], [-3.0, -0.61, 28.87], [-3.43, -2.73, 27.15], [-4.76, -0.19, 26.53], [-2.84, -3.33, 37.82], [-7.01, -2.14, 37.4], [-4.72, -2.98, 35.83], [-2.26, -4.46, 35.37], [-6.73, -2.54, 33.62], [-4.24, -4.04, 33.21], [-6.02, -0.8, 31.44], [-6.25, -3.64, 31.06], [-4.19, -4.29, 29.29], [-5.75, -1.73, 28.74], [-6.03, -3.88, 27.07], [-3.95, -5.71, 26.88]], "largest_force_eV_per_A": 0.07}, "notes_on_the_results": {"warnings": ["The Fermi level has reached r²SCAN's own conduction band, whose carriers hold it back, so the barriers are less sure. The edges are read just behind the relaxed atoms.", "The crystals have begun to react or mix, and the values include that. These atoms have lost at least half of their shortest bonds to their own crystal, and are bonded to the other: 2 O of BaTiO₃ (from Ti to Ti)."]}, "run_times": ["structure search with the learned potential PET-MAD and D3 (111 atoms): 236 s on 16 vCPUs (AMD EPYC).", "r²SCAN+rVV10 potentials and edges of a bulk crystal in our DFT code (5 atoms): 17 s on 16 vCPUs (Intel Xeon).", "HSE06 band edges of a bulk crystal in our DFT code (5 atoms): 19 s on 16 vCPUs (Intel Xeon).", "r²SCAN+rVV10 relaxation of a slab in our DFT code, 3 runs (36 to 111 atoms): 61 to 705 s each on 16 vCPUs (Intel Xeon).", "r²SCAN+rVV10 single point of a slab in our DFT code, 3 runs (36 to 111 atoms): 76 to 487 s each on 16 vCPUs (Intel Xeon)."]}